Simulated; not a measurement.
{"formula": "HfNb3O6", "space_group": "R-3", "property": "lattice thermal conductivity", "of": {"temperature_K": 300}, "method": {"name": "the phonons' Boltzmann equation with three-phonon, four-phonon and isotope scattering, and wave-like tunnelling between branches, on forces from r²SCAN", "program": "The DFT code, phono3py 4.13 and FourPhonon 1.3, with our own scripts for the force constants", "known_error": "In our test of r²SCAN near 300 K on 44 crystals that are bonded in three dimensions, it lay typically 13% above single crystals' measured values and 50% above polycrystals', and one in ten was off by a factor of 2."}, "notes": ["The crystal is taken as perfectly ordered, and any mixing of its elements on one kind of site, as in a solid solution, would usually lower the conductivity, and greatly if their masses differ widely.", "The conductivity is a mean over directions, for the perfect lattice as it is at 0 K, whether or not that survives to this temperature.", "The force constants were fitted to the forces in 70 randomly displaced supercells, with Born charges found by perturbation theory with r²SCAN.", "The strongest bonds set the cubic forces' share, which says little of a loosely held atom.", "The carriers' medians are weighted by the heat that each mode carries, and that of the free path needn't be the product of the other two. These medians follow whichever modes still carry the heat, so more scattering can raise them.", "Branches are counted from the lowest at each wavevector.", "The phonons' mesh has 441 wavevectors, and a listed mode's share of the heat is that of all its equivalent wavevectors together. The modes nearest Γ also stand for the longer waves that the mesh misses, so their shares, and those of the lowest frequencies, depend on the mesh.", "Tunnelling between branches is in the conductivity, and is left out of the shares of the heat and of the medians.", "The grains' walls are taken to scatter every phonon. The values by axis within one grain have the bulk crystal's tunnelling.", "An element's sites are numbered in the order in which the structure lists them.", "Wavevectors q are in the reciprocal axes of the conventional cell.", "The values leave out spin–orbit coupling.", "The remaining notes are on the crystal's structure and ground state.", "The gap in r²SCAN is typically 20 to 30% too narrow, by our tests."], "structure": {"cell": {"a": 8.152, "c": 14.552}, "sites": [["Hf", "6c", 0, 0, 0.2246], ["Nb", "18f", 0.0212, 0.2101, 0.4226], ["O", "18f", 0.0223, 0.2041, 0.6726], ["O", "18f", 0.0818, 0.5043, 0.8306]], "relaxed_in": "r²SCAN", "starting_structure": "a guess, made by putting other elements into another crystal's structure, and relaxing or resizing it with learned potentials"}, "values": {"conductivity_W_per_m_K": 13, "conductivity_by_axis_W_per_m_K": {"a": 13, "b": 13, "c": 15}, "isotopically_pure_conductivity_W_per_m_K": 13, "conductivity_in_100_nm_grains_W_per_m_K": 5.6, "conductivity_by_axis_within_one_100_nm_grain_W_per_m_K": {"a": 5.3, "b": 5.3, "c": 6.1}, "frequency_below_which_heat_is_carried_in_100_nm_grains_cm-1": {"50%": 73, "90%": 164}, "percent_of_heat_by_the_lowest_three_branches_in_100_nm_grains": 80, "lattice_thermal_diffusivity_mm2_per_s": 5.9, "isochoric_heat_capacity_MJ_per_m3_K": 2.29, "heat_carriers": {"median_free_path_nm": 140, "median_speed_km_per_s": 3.3, "median_lifetime_ps": 39, "percent_of_heat_capacity_that_carries_half_the_heat": 0.53}, "frequency_below_which_heat_is_carried_cm-1": {"50%": 49, "90%": 102}, "percent_of_heat_by_frequency_cm-1": {"0 to 20": 8, "20 to 40": 24, "40 to 60": 30, "60 to 80": 18, "80 to 100": 11, "100 to 120": 3, "120 to 140": 1, "140 to 160": 1, "over 160": 4}, "percent_of_heat_by_branch": {"1": 40, "2": 28, "3": 23, "4": 1, "5": 1, "6": 1, "7 to 60": 6}, "modes_that_carry_the_most_heat": [{"branch": 1, "at": "q = (1/7, 0, 0)", "equivalent_wavevectors": 6, "frequency_cm-1": 19, "speed_km_per_s": 3.4, "lifetime_ps": 260, "percent_of_heat": 7.8}, {"branch": 3, "at": "q = (1/7, 0, 0)", "equivalent_wavevectors": 6, "frequency_cm-1": 41, "speed_km_per_s": 6.2, "lifetime_ps": 74, "percent_of_heat": 7.0}, {"branch": 1, "at": "q = (0, 1/7, 1/3)", "equivalent_wavevectors": 6, "frequency_cm-1": 31, "speed_km_per_s": 3.2, "lifetime_ps": 180, "percent_of_heat": 4.4}, {"branch": 2, "at": "q = (1/7, 0, 1/3)", "equivalent_wavevectors": 6, "frequency_cm-1": 33, "speed_km_per_s": 3.6, "lifetime_ps": 130, "percent_of_heat": 4.2}, {"branch": 2, "at": "q = (1/7, 0, 0)", "equivalent_wavevectors": 6, "frequency_cm-1": 25, "speed_km_per_s": 4.1, "lifetime_ps": 84, "percent_of_heat": 3.6}, {"branch": 1, "at": "q = (1/7, 0, 1/3)", "equivalent_wavevectors": 6, "frequency_cm-1": 29, "speed_km_per_s": 3.0, "lifetime_ps": 140, "percent_of_heat": 3.2}, {"branch": 3, "at": "q = (0, 0, 1/3)", "equivalent_wavevectors": 2, "frequency_cm-1": 44, "speed_km_per_s": 5.5, "lifetime_ps": 90, "percent_of_heat": 3.0}, {"branch": 3, "at": "q = (0, 1/7, 1/3)", "equivalent_wavevectors": 6, "frequency_cm-1": 59, "speed_km_per_s": 5.5, "lifetime_ps": 34, "percent_of_heat": 2.5}], "heat_capacity_weighted_anharmonic_linewidth_percent_of_frequency": 0.9, "cubic_forces_at_classical_thermal_displacements_percent_of_harmonic": 12, "four_phonon_percent_of_heat_carrying_phonons_scattering": 2, "tunnelling_percent_of_conductivity": 2}, "ground_state": {"method": "r²SCAN", "program": "dft", "energy_above_hull_meV_per_atom": 0, "magnetic_order": "none"}, "notes_on_the_results": {"notes": ["The conductivity would be 2% higher without four-phonon scattering, and unchanged in the relaxation-time approximation.", "Our own correction for the longest sound waves, which phono3py's mesh samples poorly, gives 17% of the conductivity.", "Tunnelling isn't calculated again for the mean values without four-phonon scattering, with one isotope of each element and in grains, but is held at 0.22 W/(m K).", "By the fitted force constants, the lowest optical mode at Γ is 120 cm⁻¹, with 48% of its kinetic energy on Hf, 36% on Nb and 16% on O (13% on O2); and the lowest mode of the waves that double the cell, at q = (1/2, 0, 1/2), is 52 cm⁻¹, moving the atoms mostly perpendicular to c, with 51% of its kinetic energy on Nb, 35% on Hf and 14% on O.", "A separate calculation of its harmonic spectrum, by frozen waves, found no imaginary mode at its own wavevectors."]}, "run_times": {"this_property": ["Drawing of randomly displaced supercells: 3 s on 4 vCPUs (Intel Xeon).", "r²SCAN single point, 74 runs: from 12 s (80 atoms, 4 k-points) to 85 s (100 atoms, 18 k-points) on 16 vCPUs (AMD EPYC), summing to 35 min.", "r²SCAN DFPT permittivity and Born charges with their ground state (20 atoms, 80 k-points, further k-points of its own for the field's response): 38 s on 16 vCPUs (AMD EPYC).", "phono3py and FourPhonon, phonon Boltzmann transport with three-phonon scattering and randomly sampled four-phonon processes, after a fit of force constants to given forces (20 atoms, 441 three-phonon q-points): 7.6 min on 16 vCPUs (AMD EPYC).", "Together these used 11 vCPU-hours."]}}